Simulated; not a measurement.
{"formula": "La5O4(SeO3)2Br3", "space_group": "C2/m", "property": "Bader charges", "method": {"name": "r²SCAN, with Bader's analysis of the density", "program": "our DFT code", "known_error": "In our tests on over 100 crystals, our DFT code's and VASP's mean charges of an element differed by 0.01 e in the median, and by about 0.3 e at most, in perchlorates, where our DFT code's match a calculation with all the electrons."}, "notes": ["Sites are numbered by element in the order of the structure's list, and are given only where an element's atoms differ by 0.05 e or more.", "A Bader charge is not an oxidation state: in a salt it's usually smaller, and in an alloy it also counts how the atoms share the space.", "Our own script averages the atoms' charges, and gives any maximum of the density on a bond between two like atoms of a non-metal or metalloid to those atoms.", "The remaining notes are on the crystal's structure and ground state.", "The gap in r²SCAN is typically 20 to 30% too narrow, by our tests."], "structure": {"cell": {"a": 13.061, "b": 5.689, "c": 10.316, "beta": 94.03}, "sites": [["La", "2a", 0, 0, 0], ["La", "4i", 0.2954, 0, 0.1065], ["La", "4i", 0.3832, 0, 0.7596], ["Se", "4i", 0.0757, 0, 0.6967], ["Br", "2d", 0, 0.5, 0.5], ["Br", "4i", 0.1858, 0, 0.3725], ["O", "4i", 0.2006, 0, 0.7485], ["O", "8j", 0.039, 0.2307, 0.7936], ["O", "8j", 0.1486, 0.2543, 0.0603]], "relaxed_in": "r²SCAN", "starting_structure": "a guess, made by putting other elements into another crystal's structure, and relaxing or resizing it with learned potentials"}, "values": {"mean_charges_e": {"La": 2.17, "Se": 2.09, "Br": -0.74, "O": -1.28}, "charges_of_unlike_sites_e": {"O1": -1.22, "O2": -1.23, "O3": -1.35}, "mean_basin_volumes_Å3": {"La": 19.1, "Se": 15.7, "Br": 37.6, "O": 14.3}}, "ground_state": {"method": "r²SCAN", "program": "our DFT code", "energy_above_hull_meV_per_atom": 0, "magnetic_order": "none"}, "run_times": {"this_property": ["Our DFT code, r²SCAN single point with Bader charges (20 atoms, 108 k-points): 19 s on 16 vCPUs (Intel Xeon)."]}}